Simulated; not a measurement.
{"series": "Wet etching of Hf(OH)₃–OHf(OH)₃ by water", "what_changes": "the number of explicit waters", "about": "These values are gathered from the members' own records, and the series may have further members that aren't given here. A pair of members is compared in the methods that have both. The methods disagree on it if two put it in opposite orders, each by more than any stated margin, and it's otherwise too close to tell if one is within that margin. Signs are counted likewise. A percentage is null where the mean size is within the margin. Agreement between methods doesn't show that they're right.", "quantities": [{"quantity": "the free-energy barrier at 25 °C, in kJ/mol, as the largest rise from the separate reactants, their complex or an intermediate", "methods_and_checks": ["Each cluster is a free molecule, whose name gives the bond that breaks after a dash, or as atoms 1 and 2 of its SMILES, and one step's rate isn't a film's etch rate. The functionals' values are def2-TZVPD single points by PySCF 2.15.1, in SMD water unless another continuum is named, on B3LYP-D4's structures, which a learned potential proposed, and with B3LYP-D4's vibrations. Any CCSD(T) is Psi4 1.11's DLPNO, with MP2's correction to the basis limit and ωB97M-V's solvation. The separate reactants are the cluster alone, and the etchant with its waters, each at 1 mol/L but for water, which is pure. Every method's barrier is along the path whose top is the lowest found by ωB97M-V, though it may start from a minimum beside that path, and every method's highest free energy is on that same path, which needn't be the lowest by the other methods. These calculations missed their check against measurements. ωB97M-V's barriers are 13 kJ/mol (17%) off on average for molecules in water, and order 49 of 53 clearly different pairs rightly, but its differences are about as far off as the measured ones are large. Against films' etch rates it's 27 kJ/mol (30%) off for Si, Ge and their compounds, and 44 (54%) too low for metals' oxides. It orders only 24 of 35 clear pairs of films rightly, and wrongly makes nitride faster than silica in dilute HF, and Ge slower than Si in H₂O₂.", "A metal starts with at most four neighbours here, fewer than it has in many solids, and so may react far more easily than its film. Its levels include its uptake of water, which is taken to be fast, so they aren't like for like with a nonmetal's. It can take up only the case's own few waters, which it shares with any second metal, so it may still have too few."], "members": [{"member": "no further water molecules", "note": "Hydrolysis.", "ωB97M-V": 52.7, "PBE0-D3(BJ)": 46.9, "r²SCAN-D4": 50.0, "LC-ωPBE-D3(BJ)": 50.8, "ωB97M-V in C-PCM": 78.2}, {"member": "1 further water molecule", "note": "Hydrolysis.", "ωB97M-V": 46.1, "PBE0-D3(BJ)": 37.4, "r²SCAN-D4": 41.9, "LC-ωPBE-D3(BJ)": 46.0, "ωB97M-V in C-PCM": 67.1}, {"member": "2 further water molecules", "note": "Hydrolysis.", "ωB97M-V": 53.3, "PBE0-D3(BJ)": 44.7, "r²SCAN-D4": 46.2, "LC-ωPBE-D3(BJ)": 51.6, "ωB97M-V in C-PCM": 73.2}, {"member": "3 further water molecules", "note": "Hydrolysis.", "ωB97M-V": 65.8, "PBE0-D3(BJ)": 59.5, "r²SCAN-D4": 59.6, "LC-ωPBE-D3(BJ)": 65.4, "ωB97M-V in C-PCM": 67.3}, {"member": "4 further water molecules", "note": "Hydrolysis.", "ωB97M-V": 56.8, "PBE0-D3(BJ)": 59.9, "r²SCAN-D4": 54.1, "LC-ωPBE-D3(BJ)": 59.5, "ωB97M-V in C-PCM": 58.8}, {"member": "6 further water molecules", "note": "Hydrolysis.", "ωB97M-V": 49.6, "PBE0-D3(BJ)": 51.5, "r²SCAN-D4": 45.8, "LC-ωPBE-D3(BJ)": 53.8, "ωB97M-V in C-PCM": 41.9}], "agreement": {"margin": 4.0, "all methods": {"on_each_member's_sign": {"agree": 6, "disagree": 0}, "on_each_pair's_order": {"agree": 4, "disagree": 8, "too_close_to_tell": 3}}, "PBE0-D3(BJ) against ωB97M-V": {"on_each_member's_sign": {"agree": 6, "disagree": 0}, "on_each_pair's_order": {"agree": 9, "disagree": 0, "too_close_to_tell": 6}, "mean_difference": -4.07, "mean_absolute_difference_as_percent_of_the_mean_size": 10.6, "mean_absolute_difference_in_changes_between_members_as_percent_of_their_mean_size": 75.4}, "r²SCAN-D4 against ωB97M-V": {"on_each_member's_sign": {"agree": 6, "disagree": 0}, "on_each_pair's_order": {"agree": 10, "disagree": 0, "too_close_to_tell": 5}, "mean_difference": -4.45, "mean_absolute_difference_as_percent_of_the_mean_size": 8.2, "mean_absolute_difference_in_changes_between_members_as_percent_of_their_mean_size": 27.3}, "LC-ωPBE-D3(BJ) against ωB97M-V": {"on_each_member's_sign": {"agree": 6, "disagree": 0}, "on_each_pair's_order": {"agree": 10, "disagree": 0, "too_close_to_tell": 5}, "mean_difference": 0.467, "mean_absolute_difference_as_percent_of_the_mean_size": 3.4, "mean_absolute_difference_in_changes_between_members_as_percent_of_their_mean_size": 36.5}, "ωB97M-V in C-PCM against ωB97M-V": {"on_each_member's_sign": {"agree": 6, "disagree": 0}, "on_each_pair's_order": {"agree": 5, "disagree": 4, "too_close_to_tell": 6}, "mean_difference": 10.4, "mean_absolute_difference_as_percent_of_the_mean_size": 23.9, "mean_absolute_difference_in_changes_between_members_as_percent_of_their_mean_size": 200.8}}}, {"quantity": "the path's highest free energy above the separate reactants at 25 °C, in kJ/mol", "methods_and_checks": ["Each cluster is a free molecule, whose name gives the bond that breaks after a dash, or as atoms 1 and 2 of its SMILES, and one step's rate isn't a film's etch rate. The functionals' values are def2-TZVPD single points by PySCF 2.15.1, in SMD water unless another continuum is named, on B3LYP-D4's structures, which a learned potential proposed, and with B3LYP-D4's vibrations. Any CCSD(T) is Psi4 1.11's DLPNO, with MP2's correction to the basis limit and ωB97M-V's solvation. The separate reactants are the cluster alone, and the etchant with its waters, each at 1 mol/L but for water, which is pure. Every method's barrier is along the path whose top is the lowest found by ωB97M-V, though it may start from a minimum beside that path, and every method's highest free energy is on that same path, which needn't be the lowest by the other methods. These calculations missed their check against measurements. ωB97M-V's barriers are 13 kJ/mol (17%) off on average for molecules in water, and order 49 of 53 clearly different pairs rightly, but its differences are about as far off as the measured ones are large. Against films' etch rates it's 27 kJ/mol (30%) off for Si, Ge and their compounds, and 44 (54%) too low for metals' oxides. It orders only 24 of 35 clear pairs of films rightly, and wrongly makes nitride faster than silica in dilute HF, and Ge slower than Si in H₂O₂.", "A metal starts with at most four neighbours here, fewer than it has in many solids, and so may react far more easily than its film. Its levels include its uptake of water, which is taken to be fast, so they aren't like for like with a nonmetal's. It can take up only the case's own few waters, which it shares with any second metal, so it may still have too few."], "members": [{"member": "no further water molecules", "ωB97M-V": 34.0, "PBE0-D3(BJ)": 33.4, "r²SCAN-D4": 30.7, "LC-ωPBE-D3(BJ)": 35.2, "ωB97M-V in C-PCM": 43.1}, {"member": "1 further water molecule", "ωB97M-V": 9.2, "PBE0-D3(BJ)": 14.2, "r²SCAN-D4": 5.2, "LC-ωPBE-D3(BJ)": 11.8, "ωB97M-V in C-PCM": -0.3}, {"member": "2 further water molecules", "ωB97M-V": -29.9, "PBE0-D3(BJ)": -17.1, "r²SCAN-D4": -33.1, "LC-ωPBE-D3(BJ)": -27.6, "ωB97M-V in C-PCM": -50.4}, {"member": "3 further water molecules", "ωB97M-V": -47.6, "PBE0-D3(BJ)": -23.0, "r²SCAN-D4": -44.7, "LC-ωPBE-D3(BJ)": -44.4, "ωB97M-V in C-PCM": -89.4}, {"member": "4 further water molecules", "ωB97M-V": -63.4, "PBE0-D3(BJ)": -30.2, "r²SCAN-D4": -59.7, "LC-ωPBE-D3(BJ)": -56.9, "ωB97M-V in C-PCM": -105.5}, {"member": "6 further water molecules", "ωB97M-V": -79.5, "PBE0-D3(BJ)": -48.3, "r²SCAN-D4": -75.3, "LC-ωPBE-D3(BJ)": -74.6, "ωB97M-V in C-PCM": -126.5}], "agreement": {"margin": 4.0, "all methods": {"on_each_member's_sign": {"agree": 5, "disagree": 0, "too_close_to_tell": 1}, "on_each_pair's_order": {"agree": 15, "disagree": 0}}, "PBE0-D3(BJ) against ωB97M-V": {"on_each_member's_sign": {"agree": 6, "disagree": 0}, "on_each_pair's_order": {"agree": 15, "disagree": 0}, "mean_difference": 17.7, "mean_absolute_difference_as_percent_of_the_mean_size": 40.7, "mean_absolute_difference_in_changes_between_members_as_percent_of_their_mean_size": 32.3}, "r²SCAN-D4 against ωB97M-V": {"on_each_member's_sign": {"agree": 6, "disagree": 0}, "on_each_pair's_order": {"agree": 15, "disagree": 0}, "mean_difference": 0.05, "mean_absolute_difference_as_percent_of_the_mean_size": 8.1, "mean_absolute_difference_in_changes_between_members_as_percent_of_their_mean_size": 8.5}, "LC-ωPBE-D3(BJ) against ωB97M-V": {"on_each_member's_sign": {"agree": 6, "disagree": 0}, "on_each_pair's_order": {"agree": 15, "disagree": 0}, "mean_difference": 3.45, "mean_absolute_difference_as_percent_of_the_mean_size": 7.9, "mean_absolute_difference_in_changes_between_members_as_percent_of_their_mean_size": 4.3}, "ωB97M-V in C-PCM against ωB97M-V": {"on_each_member's_sign": {"agree": 5, "disagree": 0, "too_close_to_tell": 1}, "on_each_pair's_order": {"agree": 15, "disagree": 0}, "mean_difference": -25.3, "mean_absolute_difference_as_percent_of_the_mean_size": 64.5, "mean_absolute_difference_in_changes_between_members_as_percent_of_their_mean_size": 49.8}}}]}